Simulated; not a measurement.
{"formula": "K2PbTeO6", "space_group": "R3", "property": "orbital make-up of the electronic states", "method": {"name": "r²SCAN, with Löwdin's projections of the states", "program": "our DFT code", "known_error": "In our tests on 61 crystals, our DFT code and VASP agreed within 0.05 eV on a centre and 1 point on a share nine times in ten, but another choice of orbitals often changes a share by 10 to 60% of itself, and typically moves a centre by 0.1 eV, or by 0.3 for an early metal's d and 0.7 for a metal's p."}, "notes": ["Our DFT code projects the states on free atoms' orbitals, made orthogonal by Löwdin's method, and our own script averages over energy, so counts and shares are approximate.", "A shell's centre is the mean energy of the middle 80% of its filled states, over all its element's atoms, and its marks are the means around their 10% and 90% points. Its count includes its share of the bonds, so a formally empty shell has one too.", "What a shell has below the lowest energy that is counted, as in the 2s bands of N, O and F, is left out, so its count can be short.", "Energies are from the valence-band top, and states are counted down to −12 eV, or −17 for K 3p, Pb 6s and Te 5s. A shell may have gaps between its marks, so its centre is a mean and needn't be a level. Weight in a distant band can pull a mark far out, and the centre too.", "The shares of the highest filled and the lowest empty state are means over any states that are degenerate with them. Those within 0.3 eV can differ, since a flatter band nearby can outweigh that state.", "The rest of the states lies in shells that aren't named, such as most elements' outer s, or in no orbital, as between the atoms. Most metals' empty p shells aren't projected on, so their neighbours' counts and shares take in part of that weight.", "These states are calculated without spin–orbit coupling, which would split Pb 6p and Te 5p.", "The remaining notes are on the crystal's structure and ground state.", "The gap in r²SCAN is typically 20 to 30% too narrow, by our tests."], "structure": {"cell": {"a": 5.579, "c": 18.052}, "sites": [["K", "3a", 0, 0, 0], ["K", "3a", 0, 0, 0.282], ["Pb", "3a", 0, 0, 0.4775], ["Te", "3a", 0, 0, 0.8014], ["O", "9b", 0.0711, 0.3735, 0.5344], ["O", "9b", 0.0793, 0.7227, 0.4072]], "relaxed_in": "r²SCAN", "starting_structure": "a guess, made by putting other elements into another crystal's structure, and relaxing or resizing it with learned potentials"}, "values": {"filled_shells": {"K 3p": {"electrons_per_atom": 6.0, "centre_eV": -11.19, "lower_mark_eV": -11.5, "upper_mark_eV": -11.0}, "Pb 6s": {"electrons_per_atom": 1.0, "centre_eV": -6.56, "lower_mark_eV": -9.0, "upper_mark_eV": -5.8}, "Pb 6p": {"electrons_per_atom": 0.9, "centre_eV": -3.04, "lower_mark_eV": -5.0, "upper_mark_eV": -1.5}, "Te 5s": {"electrons_per_atom": 0.8, "centre_eV": -8.89, "lower_mark_eV": -9.9, "upper_mark_eV": -7.7}, "Te 5p": {"electrons_per_atom": 1.3, "centre_eV": -4.48, "lower_mark_eV": -4.9, "upper_mark_eV": -3.9}, "O 2p": {"electrons_per_atom": 5.0, "centre_eV": -1.72, "lower_mark_eV": -5.1, "upper_mark_eV": -0.2}}, "shares_within_0.3_eV_of_the_valence_band_top_percent": {"O 2p": 97, "the rest": 3}, "shares_within_0.3_eV_of_the_conduction_band_bottom_percent": {"O 2p": 40, "Pb 6s": 23, "Te 5s": 5, "the rest": 32}, "shares_of_the_highest_filled_state_percent": {"O 2p": 97, "the rest": 3}, "shares_of_the_lowest_empty_state_percent": {"O 2p": 37, "Pb 6s": 21, "Te 5s": 5, "the rest": 38}}, "ground_state": {"method": "r²SCAN", "program": "our DFT code", "energy_above_hull_meV_per_atom": 0, "magnetic_order": "none"}, "notes_on_the_results": {"notes": ["The highest energy at which K 3p holds most of the states is −10.94 eV, and the next band begins 1.35 eV above that."]}, "run_times": {"this_property": ["Our DFT code, r²SCAN single point with density of states (10 atoms, 6×6×6 k-mesh, 12×12×12 k-mesh for the density of states): 44 s on 16 vCPUs (Intel Xeon)."]}}